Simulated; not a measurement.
{"formula": "CrAsS", "space_group": "P2_13", "property": "effective masses", "method": {"name": "r²SCAN without spin–orbit coupling or phonons, as the bare bands' conductivity masses, averaged over each edge's carriers at 300 K", "program": "The DFT code and BoltzTraP2 26.3.1", "known_error": "We have no test on magnets, whose masses depend strongly on the functional."}, "notes": ["The distance to the next band is the least at one k-point, among the states within 0.1 eV of the edge.", "A density-of-states mass is that of one band with both spins which would hold as many carriers.", "The moments are held in their order, which a real crystal may have lost at 300 K. Another order, even of nearly the same energy, can halve or double a heavy mass.", "Coordinates of k are in the reciprocal axes of the conventional cell.", "The remaining notes are on the crystal's structure and ground state.", "r²SCAN can choose the wrong magnetic order, or give one to a crystal that really has none."], "caution": "Some of these results are doubtful; see the notes after them.", "values": {"electron_mass_mₑ": 1.9, "electron_density_of_states_mass_mₑ": 3.9, "effective_density_of_conduction_states_at_300_K_per_cm3": 2e+20, "conduction_bottom_at": "near k = (0.47, 0.47, 0.47)", "distance_to_the_next_conduction_band_of_its_spin_eV": 0.0, "distance_to_the_conduction_bottom_of_the_other_spin_eV": 0.24, "hole_mass_mₑ": 0.55, "hole_density_of_states_mass_mₑ": 2.8, "effective_density_of_valence_states_at_300_K_per_cm3": 1.1e+20, "valence_top_at": "near k = (0.34, 0.33, 0)", "distance_to_the_next_valence_band_of_its_spin_eV": 0.05, "distance_to_the_valence_top_of_the_other_spin_eV": 0.01}, "structure": {"cell": {"a": 5.951}, "sites": [["Cr", "4a", 0.2578, 0.2578, 0.2578], ["As", "4a", 0.6357, 0.6357, 0.6357], ["S", "4a", 0.8582, 0.8582, 0.8582]], "relaxed_in": "r²SCAN", "starting_structure": "a guess, made by putting other elements into a known structure and scaling its cell"}, "ground_state": {"method": "r²SCAN", "program": "dft", "energy_above_hull_meV_per_atom": 70, "magnetic_order": "ferromagnetic"}, "notes_on_the_results": {"notes": ["HSE06 puts the conduction bottom near k = (0.15, 0, 0), so the electrons' masses may differ from these.", "The remaining notes are on the crystal's structure and ground state.", "Without a U, the gap in r²SCAN of a compound with moments on an open d shell can be several times too narrow."]}, "run_times": {"this_property": ["r²SCAN single point with band energies, 6 runs (12 atoms, 250 k-points, spin-polarised): from 13 s (bands at 22 k-points) to 80 s (bands at 248 k-points) on 16 vCPUs (AMD EPYC), summing to 4.6 min.", "r²SCAN single point with band energies (12 atoms, 250 k-points, bands at 2 k-points, spin-polarised): 23 s on 4 vCPUs (AMD EPYC).", "BoltzTraP2, band interpolation and Boltzmann transport (12 atoms, 16 bands, 612 irreducible k-points): 29 s on 4 vCPUs (AMD EPYC).", "Together these used 77 vCPU-minutes."]}}